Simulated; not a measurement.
{"material": "P6₃/m Ti₃Se₄(11-20) on P-3m1 TiS₂(0001)", "family": "metals on semiconductors and insulators", "design": {"substrate": "TiS2", "film": "Ti3Se4", "fit": 1}, "method": "One abrupt interface between two stoichiometric slabs in vacuum, at 0 K, with the film strained to the substrate. Indices are on the axes of each space group's standard setting. Each crystal was relaxed beforehand in r²SCAN+rVV10 in VASP. The learned potential PET-MAD ranked its faces and endings, and with D3 chose the arrangement, and but for magnetic metals and some other magnets set the film's thinning and inner displacements and each slab's far face, which DFT holds as they are. r²SCAN+rVV10 in our DFT code (PAW, 480 eV, dipole correction) relaxed up to 6 Å on each side of the interface, and the same atoms of each slab alone, for up to three pairs of endings. The values are those of the pair with the highest work of separation less the cost of its two cuts, which is the potential's less what the bare slabs gain in DFT. Band edges are those of the unstrained bulk crystals in HSE06, plus any spin–orbit shift from r²SCAN in VASP, lined up by the atoms' potentials in each slab's middle, and followed to the interface along any field there.", "check_against_measurements": {"summary": "The barriers were compared with published measurements on 249 pairs, whatever face was measured and with a pair's two barriers related by its measured gap, and were 0.45 eV off for electrons and 0.53 for holes (root mean square), with the largest misses on wide gaps. Their differences between two substrates under one metal beat predicting none, though for electrons only narrowly without the gaps of over 5 eV, but those between two metals on one substrate didn't: they were 0.44 eV off against 0.38, though 70% of those measured at 0.2 eV or more had the right sign. The works were compared with those of 62 pairs, mostly from liquid drops on ceramics or glass and then raised by 28% (the median by which the solid metals' calculated surface energies exceed their liquids' measured surface tensions), and were 0.76 J/m² too high on average, most of all on nitrides, SiC and diamond, and their differences were worse than predicting none (1.04 against 0.54 J/m²). The dipole is unchecked. Where two metals' barriers were calculated to differ by 0.65 eV or more, the measured difference was typically a third of that, so a ranking of metals is the calculation's, and may not hold in real contacts. The 25 electron barriers that were calculated at 0.6 eV or less, with 1.5 eV or more for holes, were 0.5 eV too low on average. About a fifth of the library was added after this comparison: most of its magnets, ordered alloys and semimetals, every crystal of over 24 atoms, and those with Pr, Nd or a noble gas. Eleven electron barriers with those metals, seven of them Cr's, were then 0.77 eV off, or 0.43 without Cr on BN, which was 2.2 eV too low. Three more were stopped unfinished.", "properties": {"electron barrier": {"bar": "missed, with an error in a change of substrate of 0.63 eV, against a bar of 0.40 and 1.31 for predicting no change", "least_change_taken_as_resolved": "0.65 eV"}, "hole barrier": {"bar": "missed, with an error in a change of substrate of 0.80 eV, against a bar of 0.40 and 1.71 for predicting no change", "least_change_taken_as_resolved": "0.8 eV"}}, "failed": {"a barrier's change between two metals on one substrate": "an error of 0.44 eV, against a bar of 0.40 and 0.38 for predicting no change", "work of separation": "an error in a change of 1.04 J/m², against a bar of 0.45 and 0.54 for predicting no change"}}, "known_limit": "Against measurements of liquid metals on crystals with a gap, this method's works of separation did worse than predicting no change. They are those of ideal, clean faces, and can be many times the measured ones, above all on diamond, SiC and nitrides.", "warnings": ["Nothing tests how far the two crystals would react in time, or whether this interface could be grown. Other faces, endings or oxygen contents can give very different values."], "caution": "Some of these results are doubtful; see the notes after them.", "substrate": {"formula": "TiS2", "space_group": "P-3m1", "lattice_lengths_A": [3.412, 3.412, 5.724], "face": "(0001)", "cells_in_the_ending": 1, "outer_planes_before_relaxing": "S, Ti at 1.4 Å, S at 2.8 Å", "on_the_relaxed_bare_face": "each element's outermost atom lies at a depth of 0.0 Å for S and 1.4 Å for Ti", "hse06_gap_eV": 0.61, "r2scan_rvv10_gap_without_spin_orbit_coupling_eV": 0.12, "spin_orbit_coupling_included": false, "bare_ionisation_energy_eV": 6.28, "bare_electron_affinity_eV": 5.67}, "film": {"formula": "Ti3Se4", "space_group": "P6_3/m", "lattice_lengths_A": [9.857, 9.857, 3.568], "face": "(11-20)", "cells_in_the_ending": 1, "outer_planes_before_relaxing": "Se, Ti at 0.8 Å, TiSe at 1.2 Å, TiSe₂ at 1.9 Å (the cut goes through a plane of Se₂, and leaves it partly filled, with Se)", "on_the_relaxed_bare_face": "each element's outermost atom lies at a depth of 0.0 Å for Se and 1.2 Å for Ti", "note": "The lattice lengths are the unstrained crystal's, and the bare levels the strained film's.", "bare_work_function_eV": 4.48}, "fit": "1 cell of Ti₃Se₄(11-20) on 6 of TiS₂(0001), with [0001] along [11-20], in 60.5 Å² and 114 atoms; the film is strained by +3.9% and −4.4% in the plane and +0.4% along its normal", "values": {"electron_barrier_eV": 0.25, "hole_barrier_eV": 0.37, "work_of_separation_J_per_m2": 0.36, "shortest_distance_across_A": 2.46, "interface_dipole_eV": -1.43}, "standard_errors": {"electron_barrier_eV": 0.2, "hole_barrier_eV": 0.2, "interface_dipole_eV": 0.2}, "definitions": {"electron_barrier_eV": "The substrate's conduction edge less the Fermi level.", "hole_barrier_eV": "The Fermi level less the substrate's valence edge.", "work_of_separation_J_per_m2": "The energy to part the interface into two relaxed slabs, with the film still strained.", "shortest_distance_across_A": "The shortest distance between an atom of the substrate and one of the film.", "interface_dipole_eV": "How far joining raises the film's levels against the substrate's, from where a common vacuum level puts them.", "standard_errors": "Rough allowances for tied endings, a field in a slab, charge in r²SCAN's bands or a semimetal's gap on the k-mesh. They aren't statistical, and leave out the method's own error."}, "search": ["the learned potential PET-MAD, with D3's dispersion, relaxed 32 placings, and has a work of separation of 0.50 J/m² for this one", "TiS₂ ends, before relaxing and in one cell of its face, in S, Ti at 1.4 Å, S at 2.8 Å", "Ti₃Se₄ ends, before relaxing and in one cell of its face, in Se, Ti at 0.8 Å, TiSe at 1.2 Å, TiSe₂ at 1.9 Å (the cut goes through a plane of Se₂, and leaves it partly filled, with Se)"], "other_endings": [], "bonding": "shortest distance across 2.46 Å (Se–S, the film's atom first); contacts within 1.17 times their covalent radii and 0.7 Å of both atoms' shortest: Se–S 1.7 per nm² at 2.46 Å, Ti–S 5.0 per nm² at 2.51–2.82 Å", "structure": {"cell_A": [[3.412, 0.0, 0.0], [0.0, 17.73, 0.0], [0.0, 0.0, 50.4]], "symbols": "S Ti S S Ti S S Ti S S Ti S S Ti S S Ti S S Ti S S Ti S S Ti S S Ti S S Ti S S Ti S S Ti S S Ti S S Ti S S Ti S S Ti S S Ti S S Ti S S Ti S S Ti S S Ti S S Ti S S Ti S Se Ti Ti Se Se Ti Se Se Ti Se Se Ti Ti Se Se Ti Ti Se Se Ti Se Se Ti Se Se Ti Ti Se Se Ti Ti Se Se Ti Se Se Ti Se Se Ti Ti Se", "substrate_atoms": 72, "positions_from_the_learned_potential_A": [[1.7, 0.98, 7.08], [3.41, 17.72, 8.49], [3.41, 1.97, 9.89], [1.71, 0.98, 12.8], [0.0, 0.0, 14.21], [-0.0, 1.97, 15.62], [1.71, 0.98, 18.53], [0.0, 0.0, 19.93], [-0.0, 1.97, 21.34], [1.7, 0.78, 24.33], [3.41, 17.67, 25.89], [3.41, 2.16, 27.14], [3.41, 3.93, 7.08], [1.7, 2.94, 8.49], [1.7, 4.92, 9.89], [3.41, 3.94, 12.8], [1.71, 2.96, 14.21], [1.71, 4.93, 15.62], [3.41, 3.94, 18.53], [1.71, 2.96, 19.93], [1.71, 4.93, 21.34], [3.41, 3.85, 24.06], [1.72, 2.8, 25.43], [1.7, 4.93, 26.47], [1.7, 6.89, 7.08], [3.41, 5.9, 8.49], [3.41, 7.88, 9.89], [1.71, 6.9, 12.8], [3.41, 5.91, 14.21], [-0.0, 7.88, 15.62], [1.71, 6.9, 18.53], [3.41, 5.91, 19.93], [-0.0, 7.88, 21.34], [1.7, 7.22, 24.13], [3.4, 5.99, 25.22], [3.41, 7.6, 27.21], [3.41, 9.84, 7.08], [1.7, 8.85, 8.49], [1.7, 10.83, 9.89], [3.41, 9.85, 12.8], [1.71, 8.87, 14.21], [1.71, 10.84, 15.62], [3.41, 9.85, 18.53], [1.71, 8.87, 19.93], [1.71, 10.84, 21.34], [3.41, 9.93, 24.69], [1.7, 8.89, 25.98], [1.7, 10.74, 27.64], [1.7, 12.8, 7.08], [3.41, 11.81, 8.49], [3.41, 13.79, 9.89], [1.71, 12.81, 12.8], [3.41, 11.82, 14.21], [-0.0, 13.79, 15.62], [1.71, 12.81, 18.53], [3.41, 11.82, 19.93], [-0.0, 13.79, 21.34], [1.7, 12.71, 24.66], [0.0, 11.87, 26.14], [3.41, 13.89, 27.35], [3.41, 15.75, 7.08], [1.7, 14.76, 8.49], [1.7, 16.74, 9.89], [-0.0, 15.76, 12.8], [1.71, 14.78, 14.21], [1.71, 16.75, 15.62], [-0.0, 15.76, 18.53], [1.71, 14.78, 19.93], [1.71, 16.75, 21.34], [3.41, 15.71, 24.47], [1.7, 14.76, 25.87], [1.7, 16.79, 27.32], [3.41, 1.57, 43.32], [1.71, 17.72, 42.18], [1.7, 2.95, 41.84], [3.41, 11.17, 42.07], [0.0, 15.83, 42.05], [0.0, 13.45, 41.17], [3.41, 4.76, 41.34], [1.7, 1.21, 40.03], [1.7, 10.94, 40.21], [1.7, 8.13, 40.05], [1.71, 13.43, 39.44], [3.41, 3.02, 39.43], [3.41, 6.49, 39.12], [1.7, 4.67, 38.36], [3.41, 10.55, 38.31], [1.7, 8.69, 37.54], [1.7, 12.16, 37.18], [3.41, 1.91, 37.09], [3.41, 7.1, 36.59], [3.41, 4.39, 36.43], [3.41, 13.8, 36.31], [1.7, 10.29, 35.37], [1.7, 1.97, 35.25], [1.71, 16.99, 35.1], [1.7, 4.45, 34.59], [3.41, 11.94, 34.52], [3.41, 15.4, 34.14], [1.7, 13.58, 33.46], [3.41, 1.68, 33.35], [1.7, 17.61, 32.59], [1.7, 3.28, 32.23], [3.4, 10.84, 32.07], [3.41, 16.02, 31.64], [3.41, 13.33, 31.57], [3.41, 4.99, 31.59], [1.7, 1.48, 30.39], [1.7, 10.94, 30.24], [1.7, 8.32, 30.32], [1.7, 13.37, 29.79], [3.41, 3.21, 29.68], [3.41, 6.69, 29.58], [1.7, 4.93, 28.84]], "relaxed_positions_A": [[1.7, 0.98, 7.08], [3.41, 17.72, 8.49], [3.41, 1.97, 9.89], [1.71, 0.98, 12.8], [0.0, 0.0, 14.21], [0.0, 1.97, 15.62], [1.71, 0.98, 18.53], [0.0, 0.0, 19.93], [0.0, 1.97, 21.34], [1.71, 0.81, 24.31], [3.41, 17.68, 25.84], [3.41, 2.17, 27.1], [3.41, 3.93, 7.08], [1.7, 2.94, 8.49], [1.7, 4.92, 9.89], [3.41, 3.94, 12.8], [1.71, 2.96, 14.21], [1.71, 4.93, 15.62], [3.41, 3.94, 18.53], [1.71, 2.96, 19.93], [1.71, 4.93, 21.34], [3.41, 3.84, 24.01], [1.71, 2.85, 25.41], [1.71, 4.95, 26.45], [1.7, 6.89, 7.08], [3.41, 5.9, 8.49], [3.41, 7.88, 9.89], [1.71, 6.9, 12.8], [3.41, 5.91, 14.21], [0.0, 7.88, 15.62], [1.71, 6.9, 18.53], [3.41, 5.91, 19.93], [0.0, 7.88, 21.34], [1.71, 7.22, 24.12], [3.41, 5.95, 25.22], [3.41, 7.6, 27.21], [3.41, 9.84, 7.08], [1.7, 8.85, 8.49], [1.7, 10.83, 9.89], [3.41, 9.85, 12.8], [1.71, 8.87, 14.21], [1.71, 10.84, 15.62], [3.41, 9.85, 18.53], [1.71, 8.87, 19.93], [1.71, 10.84, 21.34], [3.41, 9.95, 24.67], [1.71, 8.89, 25.93], [1.71, 10.74, 27.63], [1.7, 12.8, 7.08], [3.41, 11.81, 8.49], [3.41, 13.79, 9.89], [1.71, 12.81, 12.8], [3.41, 11.82, 14.21], [0.0, 13.79, 15.62], [1.71, 12.81, 18.53], [3.41, 11.82, 19.93], [0.0, 13.79, 21.34], [1.71, 12.73, 24.65], [0.0, 11.88, 26.13], [3.41, 13.91, 27.35], [3.41, 15.75, 7.08], [1.7, 14.76, 8.49], [1.7, 16.74, 9.89], [0.0, 15.76, 12.8], [1.71, 14.78, 14.21], [1.71, 16.75, 15.62], [0.0, 15.76, 18.53], [1.71, 14.78, 19.93], [1.71, 16.75, 21.34], [3.41, 15.71, 24.45], [1.71, 14.78, 25.88], [1.71, 16.83, 27.29], [3.41, 1.56, 43.41], [1.71, 17.71, 42.27], [1.7, 2.94, 41.93], [3.41, 11.16, 42.16], [0.01, 15.82, 42.15], [0.0, 13.44, 41.26], [3.41, 4.75, 41.43], [1.7, 1.2, 40.13], [1.71, 10.93, 40.3], [1.71, 8.12, 40.15], [1.71, 13.42, 39.53], [3.41, 3.01, 39.52], [3.41, 6.49, 39.21], [1.71, 4.66, 38.45], [3.41, 10.54, 38.4], [1.71, 8.68, 37.64], [1.7, 12.15, 37.27], [3.41, 1.9, 37.19], [3.41, 7.09, 36.68], [3.41, 4.38, 36.52], [3.41, 13.79, 36.41], [1.7, 10.28, 35.47], [1.71, 1.96, 35.34], [1.71, 16.98, 35.19], [1.71, 4.44, 34.68], [3.41, 11.93, 34.61], [3.41, 15.38, 34.24], [1.71, 13.56, 33.54], [3.41, 1.69, 33.44], [1.71, 17.64, 32.7], [1.71, 3.26, 32.31], [3.41, 10.87, 32.06], [3.41, 16.05, 31.75], [3.41, 13.38, 31.64], [3.41, 4.98, 31.66], [1.71, 1.51, 30.44], [1.71, 10.9, 30.18], [1.71, 8.33, 30.35], [1.71, 13.38, 29.86], [3.41, 3.24, 29.7], [3.41, 6.71, 29.56], [1.71, 4.95, 28.92]], "largest_force_eV_per_A": 0.027}, "notes_on_the_results": {"warnings": ["The Fermi level has reached r²SCAN's own conduction band, whose carriers hold it back, so the barriers are less sure. The edges are read just behind the relaxed atoms."]}, "run_times": ["structure search with the learned potential PET-MAD and D3 (114 atoms): 201 s on 16 vCPUs (AMD EPYC).", "r²SCAN+rVV10 potentials and edges of a bulk crystal in our DFT code (3 atoms): 9 s on 16 vCPUs (Intel Xeon).", "HSE06 band edges of a bulk crystal in our DFT code (3 atoms): 12 s on 16 vCPUs (Intel Xeon).", "r²SCAN+rVV10 relaxation of a slab in our DFT code, 3 runs (42 to 114 atoms): 79 to 658 s each on 16 vCPUs (Intel Xeon).", "r²SCAN+rVV10 single point of a slab in our DFT code, 3 runs (42 to 114 atoms): 31 to 293 s each on 16 vCPUs (Intel Xeon)."]}